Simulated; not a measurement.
{"material": "amorphous Si₈₁Ta₁₄Ti₅ oxide", "family": "silicate, aluminate and oxynitride glasses", "design": {"Al": 0, "Mg": 0, "Sr": 0, "La": 0, "Y": 0, "Sc": 0, "Ta": 14, "Ti": 5, "nitrogen": 0}, "nominal_atomic_percent": {"Si": 26.38, "Ta": 4.56, "Ti": 1.63, "O": 67.43}, "method": "One small cell of this glass, which a learned potential quenched from the melt. r²SCAN in the DFT code relaxed the atoms without spin, in a cell whose volume the potential had set, and HSE06 was run on the result. A gap lies between a cell's highest filled and lowest empty levels at Γ, so tail and defect states count. The formation energy is from the elements' crystals and O₂ and N₂ molecules, with no correction. The quench is many orders of magnitude faster than any real melt's, and the glass has no hydrogen or pores, so a deposited film may be denser or lighter. This composition may crystallise or unmix when it is really melted.", "check_against_measurements": "None of these values has been checked against measurements.", "atoms_in_the_cell": {"O": 53, "Si": 22, "Ta": 2, "Ti": 2}, "shows_crystalline_order": false, "formation_energy_ev_per_atom": -2.915, "r2scan_gap_ev": 4.351, "hse06_gap_ev": 5.682, "relaxation": {"converged": true, "steps": 6, "energy_change_ev": -0.17, "largest_force_left_ev_per_angstrom": 0.045}, "structure_from_the_learned_potential": {"cubic_cell_side_angstrom": 10.706, "positions_angstrom": {"O": [[7.068, 10.015, 2.239], [3.601, 5.173, 10.405], [5.03, 3.002, 10.593], [9.196, 9.509, 3.647], [5.459, 4.483, 8.502], [0.781, 9.09, 9.608], [0.745, 2.793, 5.946], [10.092, 3.104, 8.207], [2.358, 9.254, 1.046], [8.661, 1.738, 9.779], [10.575, 6.805, 5.674], [2.798, 7.024, 2.546], [5.61, 8.035, 5.567], [7.33, 4.106, 2.848], [5.926, 8.232, 0.667], [10.564, 0.493, 8.372], [6.653, 8.702, 7.778], [4.563, 9.474, 2.585], [7.792, 10.042, 9.635], [9.678, 0.218, 1.828], [6.095, 5.598, 10.704], [1.936, 5.23, 4.932], [3.954, 9.108, 7.295], [0.887, 5.021, 7.284], [3.311, 2.643, 4.351], [10.582, 8.476, 1.364], [5.955, 2.736, 6.496], [3.582, 3.774, 6.883], [6.434, 6.357, 3.781], [9.425, 8.8, 8.014], [5.548, 5.355, 6.042], [7.829, 6.506, 1.557], [4.606, 1.95, 2.24], [1.919, 2.14, 2.223], [9.493, 3.002, 1.93], [7.863, 6.673, 5.979], [5.706, 0.007, 6.267], [1.242, 9.457, 7.043], [1.586, 6.92, 0.1], [7.838, 7.411, 9.748], [0.998, 4.544, 1.217], [6.048, 1.221, 8.725], [0.505, 2.118, 10.368], [5.366, 0.236, 0.489], [8.012, 1.465, 3.473], [7.932, 0.941, 7.351], [9.039, 5.855, 3.774], [9.343, 4.492, 6.052], [2.895, 8.954, 4.887], [7.055, 2.12, 1.191], [3.462, 4.331, 2.313], [1.128, 9.793, 3.256], [2.333, 7.15, 6.718]], "Si": [[7.962, 8.685, 8.746], [5.164, 4.095, 6.979], [10.424, 9.605, 2.527], [0.141, 9.615, 8.232], [1.273, 6.12, 6.129], [7.625, 0.807, 8.992], [8.366, 10.703, 2.856], [10.177, 1.833, 9.171], [5.72, 9.656, 1.442], [5.496, 1.822, 0.899], [6.337, 6.605, 5.379], [6.903, 6.967, 0.303], [5.061, 4.536, 10.06], [1.154, 8.449, 0.315], [6.336, 1.275, 7.069], [7.972, 2.704, 2.38], [10.562, 3.803, 6.867], [3.33, 2.772, 2.74], [5.486, 9.153, 6.74], [7.656, 5.698, 2.937], [9.204, 5.979, 5.379], [2.592, 8.735, 6.473]], "Ta": [[2.519, 5.625, 1.19], [2.824, 8.866, 2.952]], "Ti": [[2.378, 3.557, 5.563], [0.475, 2.81, 1.328]]}}, "structure_relaxed_by_dft": {"cubic_cell_side_angstrom": 10.706, "positions_angstrom": {"O": [[7.145, 10.087, 2.26], [3.571, 5.165, 10.334], [5.054, 3.038, 10.624], [9.29, 9.595, 3.62], [5.519, 4.476, 8.507], [0.811, 9.088, 9.543], [0.8, 2.757, 6.013], [10.056, 3.083, 8.21], [2.406, 9.15, 1.004], [8.613, 1.739, 9.768], [10.597, 6.788, 5.714], [2.76, 6.973, 2.479], [5.626, 8.022, 5.603], [7.281, 4.155, 2.956], [6.017, 8.274, 0.692], [10.5, 0.463, 8.352], [6.618, 8.739, 7.81], [4.603, 9.463, 2.566], [7.845, 10.029, 9.629], [9.773, 0.394, 1.876], [6.045, 5.646, 0.015], [1.959, 5.217, 5.003], [3.918, 9.133, 7.241], [0.898, 4.979, 7.331], [3.286, 2.65, 4.35], [10.573, 8.642, 1.305], [5.996, 2.729, 6.494], [3.619, 3.749, 6.921], [6.469, 6.432, 3.792], [9.411, 8.759, 7.988], [5.577, 5.34, 6.038], [7.851, 6.49, 1.552], [4.475, 1.904, 2.197], [1.794, 2.15, 2.274], [9.43, 3.123, 1.959], [7.887, 6.629, 6.005], [5.692, 0.005, 6.242], [1.211, 9.458, 6.975], [1.459, 6.893, 0.116], [7.835, 7.39, 9.726], [0.969, 4.444, 1.084], [6.045, 1.185, 8.696], [0.465, 2.033, 10.368], [5.43, 0.26, 0.507], [8.056, 1.525, 3.552], [7.929, 0.901, 7.318], [9.063, 5.886, 3.788], [9.4, 4.458, 6.017], [2.843, 8.772, 4.847], [7.004, 2.166, 1.315], [3.36, 4.302, 2.256], [1.245, 9.852, 3.185], [2.312, 7.135, 6.826]], "Si": [[7.954, 8.674, 8.737], [5.197, 4.079, 6.98], [10.513, 9.736, 2.503], [0.12, 9.594, 8.181], [1.281, 6.094, 6.204], [7.619, 0.774, 8.961], [8.44, 0.093, 2.876], [10.128, 1.801, 9.168], [5.796, 9.69, 1.466], [5.471, 1.845, 0.931], [6.366, 6.603, 5.397], [6.928, 6.97, 0.307], [5.06, 4.553, 10.046], [1.134, 8.461, 0.271], [6.34, 1.256, 7.049], [7.949, 2.772, 2.472], [10.586, 3.769, 6.888], [3.23, 2.764, 2.74], [5.469, 9.163, 6.742], [7.675, 5.734, 2.965], [9.237, 5.96, 5.394], [2.559, 8.694, 6.447]], "Ta": [[2.447, 5.571, 1.094], [2.865, 8.801, 2.883]], "Ti": [[2.402, 3.549, 5.604], [0.369, 2.736, 1.316]]}}, "run_times": ["a learned potential's quench at 7 K/ps in LAMMPS, 4 melts to a run, 4 runs (399 atoms): 3,416 to 6,065 s each on 4 vCPUs (AMD EPYC).", "a learned potential's quench of 6 small cells in LAMMPS (80 atoms): 312 s on 4 vCPUs (AMD EPYC).", "r²SCAN relaxation, 6 runs (79 to 80 atoms): 34 to 112 s each on 16 vCPUs (AMD EPYC, Intel Xeon).", "r²SCAN single point, 6 runs (79 to 80 atoms): 6 to 11 s each on 16 vCPUs (AMD EPYC, Intel Xeon).", "HSE06 single point, 6 runs (79 to 80 atoms): 16 to 21 s each on 16 vCPUs (AMD EPYC, Intel Xeon)."]}